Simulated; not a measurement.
{"series": "Adsorption of single atoms on fluorinated monoclinic ZrO₂(001), with 7.5 bridging F per nm²", "what_changes": "the element", "about": "These values are gathered from the members' own records, and the series may have further members that aren't given here. A pair of members is compared in the methods that have both. The methods disagree on it if two put it in opposite orders, each by more than any stated margin, and it's otherwise too close to tell if one is within that margin. Signs are counted likewise. A percentage is null where the mean size is within the margin. Agreement between methods doesn't show that they're right.", "quantities": [{"quantity": "adsorption energy, in eV", "methods_and_checks": ["Plane-wave PAW DFT, with one adsorbate in a periodic slab's cell. A learned potential proposed the poses, r²SCAN+rVV10 relaxed the best, and the other functionals took its lowest structure, which they relaxed again on metals and left as it was elsewhere, so another form may be lower in them. Each value is for the lowest structure found in which the adsorbate stays whole, counted from the clean slab and the free adsorbate, and is negative for binding. A member that reacted in every start, or in effect in its lowest structure, is missing. Reactions weren't searched for and no barrier was calculated, so a member with no remark on a lower product may be only metastable too. Members can also differ in their cell, as each one's coverage shows, and unlike surfaces in their slab's thickness and in how fully they're ended."], "members": [{"member": "H", "note": "0.9 per nm²; H bonded to the surface's O at 0.96 Å; its class is unchecked against measurements", "r²SCAN+rVV10": -1.14, "rev-vdW-DF2": -1.27, "RPBE-D3": -1.07, "HSE06-D3": -1.11, "ωB97M-V": -0.87}, {"member": "N", "note": "0.9 per nm²; N bonded to the surface's Zr at 2.03 Å, with 1 Zr–O bond of the slab opened; its class is unchecked against measurements", "r²SCAN+rVV10": -1.65, "rev-vdW-DF2": -2.05, "RPBE-D3": -1.82, "HSE06-D3": -1.7, "ωB97M-V": -1.45}, {"member": "O", "note": "0.9 per nm²; O bonded to the surface's Zr at 2.09 Å; its class is unchecked against measurements", "r²SCAN+rVV10": -2.09, "rev-vdW-DF2": -2.37, "RPBE-D3": -1.85, "HSE06-D3": -1.85, "ωB97M-V": -1.96}, {"member": "F", "note": "0.9 per nm²; F bonded to the surface's Zr at 1.92 Å; its class is unchecked against measurements", "r²SCAN+rVV10": -2.18, "rev-vdW-DF2": -2.22, "RPBE-D3": -1.92, "HSE06-D3": -1.89, "ωB97M-V": -1.97}, {"member": "Cl", "note": "0.9 per nm²; Cl bonded to the surface's Zr at 2.58 Å; its class is unchecked against measurements", "r²SCAN+rVV10": -1.1, "rev-vdW-DF2": -1.09, "RPBE-D3": -0.86, "HSE06-D3": -0.94, "ωB97M-V": -0.75}], "agreement": {"margin": 0.05, "all methods": {"on_each_member's_sign": {"agree": 5, "disagree": 0}, "on_each_pair's_order": {"agree": 7, "disagree": 1, "too_close_to_tell": 2}}, "rev-vdW-DF2 against r²SCAN+rVV10": {"on_each_member's_sign": {"agree": 5, "disagree": 0}, "on_each_pair's_order": {"agree": 8, "disagree": 1, "too_close_to_tell": 1}, "mean_difference": -0.168, "mean_absolute_difference_as_percent_of_the_mean_size": 10.5, "mean_absolute_difference_in_changes_between_members_as_percent_of_their_mean_size": 34.1}, "RPBE-D3 against r²SCAN+rVV10": {"on_each_member's_sign": {"agree": 5, "disagree": 0}, "on_each_pair's_order": {"agree": 8, "disagree": 0, "too_close_to_tell": 2}, "mean_difference": 0.128, "mean_absolute_difference_as_percent_of_the_mean_size": 12.0, "mean_absolute_difference_in_changes_between_members_as_percent_of_their_mean_size": 33.1}, "HSE06-D3 against r²SCAN+rVV10": {"on_each_member's_sign": {"agree": 5, "disagree": 0}, "on_each_pair's_order": {"agree": 8, "disagree": 0, "too_close_to_tell": 2}, "mean_difference": 0.134, "mean_absolute_difference_as_percent_of_the_mean_size": 9.4, "mean_absolute_difference_in_changes_between_members_as_percent_of_their_mean_size": 28.6}, "ωB97M-V against r²SCAN+rVV10": {"on_each_member's_sign": {"agree": 5, "disagree": 0}, "on_each_pair's_order": {"agree": 8, "disagree": 0, "too_close_to_tell": 2}, "mean_difference": 0.232, "mean_absolute_difference_as_percent_of_the_mean_size": 14.2, "mean_absolute_difference_in_changes_between_members_as_percent_of_their_mean_size": 16.4}}}]}